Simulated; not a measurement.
{"material": "P4/mmm MnPd(001) on Pa-3 RuS₂(100)", "family": "metals on semiconductors and insulators", "design": {"substrate": "RuS2", "film": "MnPd", "fit": 1}, "method": "One abrupt interface between two stoichiometric slabs in vacuum, at 0 K, with the film strained to the substrate. Indices are on the axes of each space group's standard setting. Each crystal was relaxed beforehand in r²SCAN+rVV10 in VASP. The learned potential PET-MAD ranked its faces and endings, and with D3 chose the arrangement, and but for magnetic metals and some other magnets set the film's thinning and inner displacements and each slab's far face, which DFT holds as they are. r²SCAN+rVV10 in our DFT code (PAW, 480 eV, dipole correction) relaxed up to 6 Å on each side of the interface, and the same atoms of each slab alone, for up to three pairs of endings. The values are those of the pair with the highest work of separation less the cost of its two cuts, which is the potential's less what the bare slabs gain in DFT. Band edges are those of the unstrained bulk crystals in HSE06, plus any spin–orbit shift from r²SCAN in VASP, lined up by the atoms' potentials in each slab's middle, and followed to the interface along any field there.", "check_against_measurements": {"summary": "The barriers were compared with published measurements on 249 pairs, whatever face was measured and with a pair's two barriers related by its measured gap, and were 0.45 eV off for electrons and 0.53 for holes (root mean square), with the largest misses on wide gaps. Their differences between two substrates under one metal beat predicting none, though for electrons only narrowly without the gaps of over 5 eV, but those between two metals on one substrate didn't: they were 0.44 eV off against 0.38, though 70% of those measured at 0.2 eV or more had the right sign. The works were compared with those of 62 pairs, mostly from liquid drops on ceramics or glass and then raised by 28% (the median by which the solid metals' calculated surface energies exceed their liquids' measured surface tensions), and were 0.76 J/m² too high on average, most of all on nitrides, SiC and diamond, and their differences were worse than predicting none (1.04 against 0.54 J/m²). The dipole is unchecked. Where two metals' barriers were calculated to differ by 0.65 eV or more, the measured difference was typically a third of that, so a ranking of metals is the calculation's, and may not hold in real contacts. The 25 electron barriers that were calculated at 0.6 eV or less, with 1.5 eV or more for holes, were 0.5 eV too low on average. About a fifth of the library was added after this comparison: most of its magnets, ordered alloys and semimetals, every crystal of over 24 atoms, and those with Pr, Nd or a noble gas. Eleven electron barriers with those metals, seven of them Cr's, were then 0.77 eV off, or 0.43 without Cr on BN, which was 2.2 eV too low. Three more were stopped unfinished.", "properties": {"electron barrier": {"bar": "missed, with an error in a change of substrate of 0.63 eV, against a bar of 0.40 and 1.31 for predicting no change", "least_change_taken_as_resolved": "0.65 eV"}, "hole barrier": {"bar": "missed, with an error in a change of substrate of 0.80 eV, against a bar of 0.40 and 1.71 for predicting no change", "least_change_taken_as_resolved": "0.8 eV"}}, "failed": {"a barrier's change between two metals on one substrate": "an error of 0.44 eV, against a bar of 0.40 and 0.38 for predicting no change", "work of separation": "an error in a change of 1.04 J/m², against a bar of 0.45 and 0.54 for predicting no change"}}, "known_limit": "Against measurements of liquid metals on crystals with a gap, this method's works of separation did worse than predicting no change. They are those of ideal, clean faces, and can be many times the measured ones, above all on diamond, SiC and nitrides.", "warnings": ["r²SCAN often makes a magnetic metal's moments too large, as it may MnPd's.", "Nothing tests how far the two crystals would react in time, or whether this interface could be grown. Other faces, endings or oxygen contents can give very different values."], "caution": "Some of these results are doubtful; see the notes after them.", "substrate": {"formula": "RuS2", "space_group": "Pa-3", "lattice_lengths_A": [5.618, 5.618, 5.618], "face": "(100)", "cells_in_the_ending": 1, "outer_planes_before_relaxing": "S₂, Ru₂ at 0.6 Å, S₂ at 1.3 Å, S₂ at 2.8 Å", "on_the_relaxed_bare_face": "each element's outermost atom lies at a depth of 0.0 Å for S and 0.7 Å for Ru", "hse06_gap_eV": 1.75, "r2scan_rvv10_gap_without_spin_orbit_coupling_eV": 0.89, "spin_orbit_coupling_included": true, "bare_ionisation_energy_eV": 6.11, "bare_electron_affinity_eV": 4.36}, "film": {"formula": "MnPd", "space_group": "P4/mmm", "lattice_lengths_A": [2.842, 2.842, 3.6], "face": "(001)", "cells_in_the_ending": 1, "outer_planes_before_relaxing": "Mn₂, Pd₂ at 1.8 Å", "on_the_relaxed_bare_face": "each element's outermost atom lies at a depth of 0.0 Å for Mn and 1.8 Å for Pd", "note": "The lattice lengths are the unstrained crystal's, and the bare levels the strained film's.", "bare_work_function_eV": 4.42}, "fit": "2 cells of MnPd(001) on 1 of RuS₂(100), with [100] along [010], in 31.6 Å² and 80 atoms; the film is strained by −1.1% and −1.1% in the plane and +1.3% along its normal", "values": {"electron_barrier_eV": 0.09, "hole_barrier_eV": 1.66, "work_of_separation_J_per_m2": 2.35, "shortest_distance_across_A": 2.33, "interface_dipole_eV": -0.03}, "standard_errors": {"electron_barrier_eV": 0.2, "hole_barrier_eV": 0.2, "interface_dipole_eV": 0.2}, "definitions": {"electron_barrier_eV": "The substrate's conduction edge less the Fermi level.", "hole_barrier_eV": "The Fermi level less the substrate's valence edge.", "work_of_separation_J_per_m2": "The energy to part the interface into two relaxed slabs, with the film still strained.", "shortest_distance_across_A": "The shortest distance between an atom of the substrate and one of the film.", "interface_dipole_eV": "How far joining raises the film's levels against the substrate's, from where a common vacuum level puts them.", "standard_errors": "Rough allowances for tied endings, a field in a slab, charge in r²SCAN's bands or a semimetal's gap on the k-mesh. They aren't statistical, and leave out the method's own error."}, "search": ["the learned potential PET-MAD, with D3's dispersion, relaxed 32 placings of 2 pairs of endings, and has a work of separation of 4.39 J/m² for this one", "RuS₂ ends, before relaxing and in one cell of its face, in S₂, Ru₂ at 0.6 Å, S₂ at 1.3 Å, S₂ at 2.8 Å", "MnPd ends, before relaxing and in one cell of its face, in Mn₂, Pd₂ at 1.8 Å", "the potential has no spin, and was given V in place of Mn", "in the search, magnetic MnPd kept its bulk's structure throughout"], "other_endings": [], "bonding": "shortest distance across 2.33 Å (Mn–S, the film's atom first); contacts within 1.17 times their covalent radii and 0.7 Å of both atoms' shortest: Mn–S 22.2 per nm² at 2.33–2.72 Å, Mn–Ru 12.7 per nm² at 2.65–2.92 Å", "magnetism": ["bulk MnPd is antiferromagnetic, with 4.1 µB on Mn, which came lowest from 6 collinear starts in VASP's r²SCAN before it was relaxed, by 89 meV for each magnetic atom; longer and non-collinear orders weren't tried, and the real crystal's may differ", "in our DFT code's spheres, which differ from VASP's, its magnetic atoms nearest the interface have 3.6 to 4.1 µB on Mn, against 4.3 µB on Mn at the bare face; inside the slab they have 4.1 µB on Mn", "MnPd's cells are counted as magnetic ones, and its slab's moments needn't cancel", "with spins started as in the bulk, the joined cell has 0.8 µB, and its parts 0.0"], "moments_of_the_structures_atoms_bohr_magnetons": [0.0, 0.0, 0.0, -0.0, 0.0, 0.0, 0.0, 0.0, 0.0, -0.0, 0.0, 0.0, -0.0, 0.0, -0.0, -0.0, -0.0, -0.0, -0.0, 0.0, -0.0, -0.0, -0.0, -0.0, -0.0, -0.0, 0.0, -0.0, 0.0, 0.0, 0.0, 0.0, 0.0, 0.0, -0.0, -0.0, -0.0, 0.0, -0.01, 0.02, 0.01, 0.0, 0.02, 0.01, 0.07, 0.1, 0.0, 0.03, 0.0, 0.0, 4.09, -4.09, 0.0, 0.0, 4.09, -4.09, 0.0, 0.0, 4.08, -4.05, 0.02, 0.02, 3.78, -3.63, 0.0, 0.0, 4.09, -4.09, 0.0, 0.0, 4.09, -4.08, 0.0, 0.0, 4.08, -4.04, 0.04, 0.04, 4.05, -4.06], "structure": {"cell_A": [[5.618, 0.0, 0.0], [0.0, 5.618, 0.0], [0.0, 0.0, 50.4]], "symbols": "S S Ru Ru S S S S Ru Ru S S S S Ru Ru S S S S Ru Ru S S S S Ru Ru S S S S Ru Ru S S S S Ru Ru S S S S Ru Ru S S Pd Pd Mn Mn Pd Pd Mn Mn Pd Pd Mn Mn Pd Pd Mn Mn Pd Pd Mn Mn Pd Pd Mn Mn Pd Pd Mn Mn Pd Pd Mn Mn", "substrate_atoms": 48, "positions_from_the_learned_potential_A": [[3.44, 3.38, 7.54], [4.99, 0.56, 7.53], [5.59, 2.7, 8.23], [2.85, 5.5, 8.23], [2.18, 2.1, 8.74], [0.63, 4.91, 8.74], [3.43, 4.97, 10.31], [5.0, 2.16, 10.3], [5.61, 5.61, 10.95], [2.82, 2.8, 10.95], [2.17, 0.63, 11.59], [0.64, 3.44, 11.59], [3.44, 3.44, 13.13], [4.99, 0.63, 13.13], [0.0, 2.81, 13.76], [2.81, 0.0, 13.76], [2.18, 2.18, 14.39], [0.63, 4.99, 14.39], [3.44, 4.99, 15.94], [4.99, 2.18, 15.94], [0.0, 0.0, 16.57], [2.81, 2.81, 16.57], [2.18, 0.63, 17.2], [0.63, 3.44, 17.2], [3.44, 3.44, 18.75], [4.99, 0.63, 18.75], [0.0, 2.81, 19.38], [2.81, 0.0, 19.38], [2.18, 2.18, 20.0], [0.63, 4.99, 20.0], [3.44, 4.99, 21.56], [4.99, 2.18, 21.56], [0.0, 0.0, 22.18], [2.81, 2.81, 22.18], [2.18, 0.63, 22.81], [0.63, 3.44, 22.81], [3.44, 3.44, 24.36], [5.01, 0.62, 24.37], [5.61, 2.8, 25.01], [2.83, 5.61, 24.99], [2.17, 2.2, 25.63], [0.65, 4.97, 25.63], [3.53, 4.95, 27.1], [4.86, 2.13, 27.17], [5.54, 0.09, 27.92], [2.83, 2.9, 27.84], [2.07, 0.79, 28.36], [0.61, 3.6, 28.77], [0.5, 0.8, 42.87], [3.3, 0.8, 42.87], [1.9, 2.2, 41.05], [1.9, 5.01, 41.05], [0.5, 0.8, 39.22], [3.3, 0.8, 39.22], [1.9, 2.2, 37.4], [1.9, 5.01, 37.4], [0.5, 0.8, 35.58], [3.3, 0.8, 35.58], [1.9, 2.2, 33.76], [1.9, 5.01, 33.76], [0.5, 0.8, 31.93], [3.3, 0.8, 31.93], [1.9, 2.2, 30.11], [1.9, 5.01, 30.11], [3.3, 3.61, 42.87], [0.5, 3.61, 42.87], [4.71, 5.01, 41.05], [4.71, 2.2, 41.05], [3.3, 3.61, 39.22], [0.5, 3.61, 39.22], [4.71, 5.01, 37.4], [4.71, 2.2, 37.4], [3.3, 3.61, 35.58], [0.5, 3.61, 35.58], [4.71, 5.01, 33.76], [4.71, 2.2, 33.76], [3.3, 3.61, 31.93], [0.5, 3.61, 31.93], [4.71, 5.01, 30.11], [4.71, 2.2, 30.11]], "relaxed_positions_A": [[3.44, 3.38, 7.54], [4.99, 0.56, 7.53], [5.59, 2.7, 8.23], [2.85, 5.5, 8.23], [2.18, 2.1, 8.74], [0.63, 4.91, 8.74], [3.43, 4.97, 10.31], [5.0, 2.16, 10.3], [5.61, 5.61, 10.95], [2.82, 2.8, 10.95], [2.17, 0.63, 11.59], [0.64, 3.44, 11.59], [3.44, 3.44, 13.13], [4.99, 0.63, 13.13], [0.0, 2.81, 13.76], [2.81, 0.0, 13.76], [2.18, 2.18, 14.39], [0.63, 4.99, 14.39], [3.44, 4.99, 15.94], [4.99, 2.18, 15.94], [0.0, 0.0, 16.57], [2.81, 2.81, 16.57], [2.18, 0.63, 17.2], [0.63, 3.44, 17.2], [3.44, 3.44, 18.75], [4.99, 0.63, 18.75], [0.0, 2.81, 19.38], [2.81, 0.0, 19.38], [2.18, 2.18, 20.0], [0.63, 4.99, 20.0], [3.44, 4.99, 21.56], [4.99, 2.18, 21.56], [0.0, 0.0, 22.18], [2.81, 2.81, 22.18], [2.18, 0.63, 22.81], [0.63, 3.44, 22.81], [3.44, 3.44, 24.36], [4.99, 0.62, 24.35], [5.61, 2.8, 25.0], [2.81, 5.6, 25.0], [2.17, 2.17, 25.63], [0.63, 4.97, 25.62], [3.48, 4.97, 27.16], [4.91, 2.12, 27.12], [5.59, 0.07, 27.81], [2.85, 2.84, 27.83], [2.09, 0.73, 28.37], [0.74, 3.6, 28.64], [0.54, 0.69, 42.93], [3.35, 0.69, 42.93], [1.94, 2.1, 41.11], [1.94, 4.9, 41.11], [0.54, 0.69, 39.29], [3.35, 0.69, 39.29], [1.94, 2.1, 37.46], [1.94, 4.9, 37.46], [0.54, 0.69, 35.64], [3.35, 0.69, 35.64], [1.94, 2.09, 33.82], [1.94, 4.91, 33.8], [0.51, 0.7, 31.96], [3.36, 0.69, 31.99], [1.93, 2.15, 30.28], [1.97, 4.91, 30.21], [3.35, 3.5, 42.93], [0.54, 3.5, 42.93], [4.75, 4.9, 41.11], [4.75, 2.1, 41.11], [3.35, 3.5, 39.29], [0.54, 3.5, 39.29], [4.75, 4.9, 37.46], [4.75, 2.1, 37.46], [3.35, 3.5, 35.64], [0.54, 3.5, 35.64], [4.75, 4.91, 33.84], [4.75, 2.09, 33.84], [3.38, 3.48, 31.99], [0.52, 3.5, 32.05], [4.7, 4.83, 30.16], [4.74, 2.0, 29.83]], "largest_force_eV_per_A": 0.047}, "notes_on_the_results": {"warnings": ["The Fermi level has reached r²SCAN's own conduction band, whose carriers hold it back, so the barriers are less sure. The edges are read just behind the relaxed atoms."]}, "run_times": ["structure search with the learned potential PET-MAD and D3 (80 atoms): 179 s on 16 vCPUs (AMD EPYC).", "r²SCAN+rVV10 potentials and edges of a bulk crystal in our DFT code (12 atoms): 5 s on 16 vCPUs (AMD EPYC).", "HSE06 band edges of a bulk crystal in our DFT code (12 atoms): 9 s on 16 vCPUs (AMD EPYC).", "r²SCAN+rVV10 relaxation of a slab in our DFT code, 3 runs (32 to 80 atoms): 35 to 1,872 s each on 16 vCPUs (AMD EPYC, Intel Xeon).", "r²SCAN+rVV10 single point of a slab in our DFT code (80 atoms): 216 s on 60 vCPUs (AMD EPYC).", "r²SCAN+rVV10 single point of a slab in our DFT code, 2 runs (32 to 48 atoms): 31 to 92 s each on 16 vCPUs (AMD EPYC, Intel Xeon)."]}